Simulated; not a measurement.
{"material": "F-43m ZnSe(100) on Pnma BiCuS₂(001)", "family": "junctions of semiconductors and insulators", "design": {"substrate": "BiCuS2", "film": "ZnSe", "fit": 1}, "method": "One abrupt interface between two stoichiometric slabs in vacuum, at 0 K, with the film strained to the substrate. Indices are on the axes of each space group's standard setting. Each crystal was relaxed beforehand in r²SCAN+rVV10 in VASP. The learned potential PET-MAD ranked its faces and endings, and with D3 chose the arrangement, and but for magnetic metals and some other magnets set the film's thinning and inner displacements and each slab's far face, which DFT holds as they are. r²SCAN+rVV10 in our DFT code (PAW, 480 eV, dipole correction) relaxed up to 6 Å on each side of the interface, and the same atoms of each slab alone, for up to three pairs of endings. The values are those of the pair with the highest work of separation less the cost of its two cuts, which is the potential's less what the bare slabs gain in DFT. Band edges are those of the unstrained bulk crystals in HSE06, plus any spin–orbit shift, lined up by the atoms' potentials in each slab's middle, and followed to the interface along any field there. The spin–orbit shifts of BiCuS₂ are HSE06's own, on that build. They're how far the whole zone's edges move, against the mean potential, when the coupling is turned on. The spin–orbit shifts of ZnSe are from r²SCAN in VASP.", "check_against_measurements": {"summary": "The valence offsets were compared with published measurements on 103 pairs, whatever face was measured, and the conduction offsets on 40, many of them derived from measured gaps. They were 0.91 and 0.93 eV off (root mean square). Half of the valence offsets were within 0.38 eV, but 19 missed by over 1 eV, and the worst by 3.9 eV. Sorted afterwards, those with a face that is said to be made neutral by a partly filled plane, or with a warning of a field, did no better than predicting no change, and those with a gap of over 6 eV were about 1.2 eV off. The work and the dipole are unchecked. About a fifth of the library was added after this comparison: most of its magnets, ordered alloys and semimetals, every crystal of over 24 atoms, and those with Pr, Nd or a noble gas.", "properties": {"valence offset": {"bar": "missed, with a mean error in a change of 0.92 eV, against a bar of 0.35 and 1.76 for predicting no change", "least_change_taken_as_resolved": "0.95 eV"}, "conduction offset": {"bar": "missed, with a mean error in a change of 0.70 eV, against a bar of 0.35 and 1.42 for predicting no change", "least_change_taken_as_resolved": "0.95 eV"}}}, "known_limit": "Our DFT code often warns that a k-mesh, which is shifted off Γ, lacks the crystal's symmetry. For 107 bulk crystals with that warning, the HSE06 gaps were within 0.1 eV of VASP's. Its effect on the slabs is untested.", "warnings": ["Nothing tests how far the two crystals would react in time, or whether this interface could be grown. Other faces, endings or oxygen contents can give very different values."], "caution": "Some of these results are doubtful; see the notes after them.", "substrate": {"formula": "BiCuS2", "space_group": "Pnma", "lattice_lengths_A": [6.179, 3.892, 14.384], "face": "(001)", "cells_in_the_ending": 1, "outer_planes_before_relaxing": "CuS, S at 1.2 Å, Bi at 1.7 Å", "on_the_relaxed_bare_face": "each element's outermost atom lies at a depth of 0.0 Å for S, 0.7 Å for Cu and 1.7 Å for Bi", "hse06_gap_eV": 1.08, "r2scan_rvv10_gap_without_spin_orbit_coupling_eV": 0.73, "spin_orbit_coupling_included": true, "bare_ionisation_energy_eV": 6.01, "bare_electron_affinity_eV": 4.93}, "film": {"formula": "ZnSe", "space_group": "F-43m", "lattice_lengths_A": [5.645, 5.645, 5.645], "face": "(100)", "cells_in_the_ending": 2, "outer_planes_before_relaxing": "Zn, Se₂ at 1.4 Å, Zn₂ at 2.8 Å", "on_the_relaxed_bare_face": "each element's outermost atom lies at a depth of 0.0 Å for Zn and 0.2 Å for Se", "note": "The lattice lengths are the unstrained crystal's, and the bare levels the strained film's.", "hse06_gap_eV": 2.34, "r2scan_rvv10_gap_without_spin_orbit_coupling_eV": 1.87, "spin_orbit_coupling_included": true, "bare_ionisation_energy_eV": 5.81, "bare_electron_affinity_eV": 3.47}, "fit": "6 cells of ZnSe(100) on 4 of BiCuS₂(001), with [011] along [010], in 96.2 Å² and 212 atoms; the film is strained by +3.2% and −2.5% in the plane and −0.3% along its normal", "values": {"valence_offset_eV": 0.52, "conduction_offset_eV": 1.78, "work_of_separation_J_per_m2": 0.42, "shortest_distance_across_A": 2.34, "interface_dipole_eV": 0.33, "alignment": "staggered (type II), with the lower conduction edge in BiCuS₂ and the higher valence edge in ZnSe"}, "standard_errors": {}, "definitions": {"valence_offset_eV": "The film's valence edge less the substrate's.", "conduction_offset_eV": "The film's conduction edge less the substrate's.", "work_of_separation_J_per_m2": "The energy to part the interface into two relaxed slabs, with the film still strained.", "shortest_distance_across_A": "The shortest distance between an atom of the substrate and one of the film.", "interface_dipole_eV": "How far joining raises the film's levels against the substrate's, from where a common vacuum level puts them."}, "search": ["the learned potential PET-MAD, with D3's dispersion, relaxed 32 placings of 2 pairs of endings, and has a work of separation of 0.46 J/m² for this one", "BiCuS₂ ends, before relaxing and in one cell of its face, in CuS, S at 1.2 Å, Bi at 1.7 Å", "ZnSe(100) is made neutral by a partly filled outer plane, and ends, before relaxing and in 2 cells of its face, in Zn, Se₂ at 1.4 Å, Zn₂ at 2.8 Å"], "other_endings": null, "bonding": "shortest distance across 2.34 Å (Se–Cu, the film's atom first); contacts within 1.17 times their covalent radii and 0.7 Å of both atoms' shortest: Se–Cu 2.1 per nm² at 2.34 Å, Zn–S 3.1 per nm² at 2.42–2.50 Å, Zn–Cu 1.0 per nm² at 2.72 Å", "structure": {"cell_A": [[-7.784, 0.0, 0.0], [-3.892, -12.357, 0.0], [0.0, 0.0, 60.48]], "symbols": "S Cu S Bi Bi S Cu S S Cu S Bi Bi S Cu S S Cu S Bi Bi S Cu S S Cu S Bi Bi S Cu S S Cu S Bi Bi S Cu S S Cu S Bi Bi S Cu S S Cu S Bi Bi S Cu S S Cu S Bi Bi S Cu S S Cu S Bi Bi S Cu S S Cu S Bi Bi S Cu S S Cu S Bi Bi S Cu S S Cu S Bi Bi S Cu S S Cu S Bi Bi S Cu S S Cu S Bi Bi S Cu S S Cu S Bi Bi S Cu S S Cu S Bi Bi S Cu S Zn Se Se Zn Zn Se Se Zn Zn Se Se Zn Zn Se Se Zn Zn Se Se Zn Zn Se Se Zn Zn Se Se Zn Zn Se Se Zn Zn Se Se Zn Zn Se Se Zn Zn Se Se Zn Zn Se Se Zn Zn Se Se Zn Zn Se Se Zn Zn Se Se Zn Zn Se Se Zn Zn Se Se Zn Zn Se Se Zn Zn Se Se Zn Zn Se Se Zn Zn Se Se Zn", "substrate_atoms": 128, "positions_from_the_learned_potential_A": [[-4.86, -0.84, 6.83], [-4.86, -4.92, 7.52], [-6.81, -3.93, 8.0], [-6.81, -1.41, 8.53], [-4.87, -4.71, 10.51], [-4.86, -2.2, 10.98], [-6.81, -1.52, 12.04], [-6.81, -5.42, 12.16], [-6.81, -2.34, 14.17], [-6.81, -4.61, 14.29], [-4.86, -5.32, 15.34], [-4.86, -1.66, 15.87], [-6.81, -4.52, 17.65], [-6.81, -0.85, 18.18], [-4.86, -1.57, 19.23], [-4.86, -3.84, 19.35], [-4.86, -0.75, 21.37], [-4.86, -4.66, 21.48], [-6.81, -3.94, 22.53], [-6.81, -1.43, 23.06], [-4.86, -4.75, 24.84], [-4.86, -2.24, 25.38], [-6.81, -1.52, 26.43], [-6.81, -5.42, 26.54], [-6.81, -2.34, 28.56], [-6.81, -4.61, 28.67], [-4.86, -5.34, 29.67], [-4.87, -1.66, 30.23], [-6.86, -4.59, 31.99], [-6.83, -0.82, 32.72], [-4.86, -1.7, 33.21], [-4.87, -3.88, 33.64], [-0.97, -0.84, 6.83], [-8.75, -4.92, 7.52], [-2.92, -3.93, 8.0], [-2.92, -1.41, 8.53], [-8.76, -4.71, 10.51], [-0.97, -2.2, 10.98], [-2.92, -1.52, 12.04], [-2.92, -5.42, 12.16], [-2.92, -2.34, 14.17], [-2.92, -4.61, 14.29], [-8.76, -5.32, 15.34], [-0.97, -1.66, 15.87], [-2.92, -4.52, 17.65], [-2.92, -0.85, 18.18], [-0.97, -1.57, 19.23], [-8.76, -3.84, 19.35], [-0.97, -0.75, 21.37], [-8.76, -4.66, 21.48], [-2.92, -3.94, 22.53], [-2.92, -1.43, 23.06], [-8.76, -4.75, 24.84], [-0.97, -2.24, 25.38], [-2.92, -1.52, 26.43], [-2.92, -5.42, 26.54], [-2.92, -2.34, 28.56], [-2.92, -4.61, 28.67], [-8.76, -5.31, 29.7], [-0.97, -1.67, 30.22], [-2.87, -4.6, 32.0], [-2.89, -0.82, 32.72], [-0.97, -1.86, 33.21], [-8.75, -4.01, 33.71], [-4.86, -7.02, 6.83], [-4.86, -11.1, 7.52], [-6.81, -10.11, 8.0], [-6.81, -7.59, 8.53], [-4.87, -10.89, 10.51], [-4.86, -8.37, 10.98], [-6.81, -7.7, 12.04], [-6.81, -11.6, 12.16], [-6.81, -8.51, 14.17], [-6.81, -10.79, 14.29], [-4.86, -11.5, 15.34], [-4.86, -7.84, 15.87], [-6.81, -10.7, 17.65], [-6.81, -7.03, 18.18], [-4.86, -7.75, 19.23], [-4.86, -10.02, 19.35], [-4.86, -6.93, 21.37], [-4.86, -10.84, 21.48], [-6.81, -10.12, 22.53], [-6.81, -7.61, 23.06], [-4.86, -10.93, 24.84], [-4.86, -8.41, 25.38], [-6.81, -7.7, 26.43], [-6.81, -11.6, 26.54], [-6.81, -8.51, 28.56], [-6.81, -10.79, 28.67], [-4.86, -11.48, 29.79], [-4.86, -7.81, 30.36], [-6.77, -10.68, 32.12], [-6.71, -7.06, 32.62], [-4.86, -8.52, 35.27], [-4.86, -10.26, 33.95], [-8.76, -7.02, 6.83], [-8.75, -11.1, 7.52], [-10.7, -10.11, 8.0], [-2.92, -7.59, 8.53], [-8.76, -10.89, 10.51], [-8.76, -8.37, 10.98], [-2.92, -7.7, 12.04], [-10.7, -11.6, 12.16], [-2.92, -8.51, 14.17], [-10.7, -10.79, 14.29], [-8.76, -11.5, 15.34], [-8.76, -7.84, 15.87], [-10.7, -10.7, 17.65], [-2.92, -7.03, 18.18], [-8.76, -7.75, 19.23], [-8.76, -10.02, 19.35], [-8.76, -6.93, 21.37], [-8.76, -10.84, 21.48], [-10.7, -10.12, 22.53], [-2.92, -7.61, 23.06], [-8.76, -10.93, 24.84], [-8.76, -8.41, 25.38], [-2.92, -7.7, 26.43], [-10.7, -11.6, 26.54], [-2.92, -8.51, 28.56], [-10.7, -10.79, 28.67], [-8.76, -11.47, 29.8], [-8.76, -7.85, 30.14], [-10.74, -10.68, 32.12], [-3.02, -7.06, 32.63], [-8.76, -7.88, 32.97], [-8.76, -10.0, 33.82], [-2.91, -6.01, 53.65], [-2.91, -3.76, 53.57], [-6.8, -4.15, 53.57], [-8.75, -12.2, 52.07], [-4.86, -3.96, 52.06], [-4.85, -6.02, 50.69], [-4.86, -1.9, 50.69], [-2.91, -6.02, 49.23], [-6.8, -6.02, 49.23], [-2.91, -3.96, 47.88], [-6.8, -3.96, 47.88], [-8.75, -12.2, 46.42], [-4.86, -3.96, 46.42], [-4.86, -6.02, 45.06], [-4.86, -1.9, 45.06], [-6.8, -1.9, 43.61], [-2.91, -1.9, 43.61], [-2.91, -3.96, 42.25], [-6.8, -3.96, 42.25], [-8.75, -12.2, 40.78], [-4.86, -3.94, 40.78], [-4.86, -6.02, 39.45], [-4.86, -1.89, 39.43], [-6.83, -1.85, 37.97], [-2.89, -1.85, 37.97], [-2.67, -3.93, 36.66], [-7.06, -3.92, 36.66], [-4.87, -3.96, 36.02], [-6.81, -10.13, 53.65], [-6.81, -7.88, 53.57], [-2.91, -8.27, 53.57], [-8.75, -3.96, 52.07], [-8.75, -8.08, 52.06], [-8.74, -10.14, 50.69], [-8.76, -6.02, 50.69], [-6.8, -10.14, 49.23], [-10.69, -10.14, 49.23], [-6.8, -8.08, 47.88], [-2.91, -8.08, 47.88], [-8.75, -3.96, 46.42], [-8.75, -8.08, 46.42], [-8.75, -10.14, 45.06], [-8.75, -6.02, 45.06], [-2.91, -6.02, 43.61], [-6.8, -6.02, 43.61], [-6.8, -8.08, 42.25], [-2.91, -8.08, 42.25], [-8.75, -3.94, 40.78], [-8.75, -8.1, 40.8], [-8.75, -10.14, 39.43], [-8.75, -6.04, 39.49], [-2.9, -5.93, 38.01], [-6.83, -5.92, 38.01], [-6.71, -8.06, 36.65], [-3.02, -8.06, 36.65], [-8.75, -8.46, 35.64], [-6.81, -1.9, 53.65], [-10.7, -12.0, 53.57], [-2.91, -0.03, 53.57], [-4.86, -8.08, 52.07], [-4.86, -12.2, 52.06], [-0.96, -1.9, 50.69], [-4.86, -10.14, 50.69], [-6.8, -1.9, 49.23], [-2.91, -1.9, 49.23], [-10.69, -12.2, 47.88], [-6.8, -12.2, 47.88], [-4.86, -8.08, 46.42], [-4.86, -12.2, 46.42], [-0.96, -1.9, 45.06], [-4.86, -10.14, 45.06], [-6.8, -10.14, 43.61], [-10.69, -10.14, 43.61], [-10.69, -12.2, 42.25], [-6.8, -12.2, 42.25], [-4.86, -8.09, 40.78], [-4.86, -12.18, 40.79], [-0.97, -1.86, 39.47], [-4.86, -10.14, 39.42], [-6.81, -10.23, 37.95], [-10.69, -10.23, 37.95], [-10.49, -12.22, 36.52], [-7.02, -12.21, 36.52], [-4.86, -11.9, 35.76]], "relaxed_positions_A": [[-4.86, -0.84, 6.83], [-4.86, -4.92, 7.52], [-6.81, -3.93, 8.0], [-6.81, -1.41, 8.53], [-4.87, -4.71, 10.51], [-4.86, -2.2, 10.98], [-6.81, -1.52, 12.04], [-6.81, -5.42, 12.16], [-6.81, -2.34, 14.17], [-6.81, -4.61, 14.29], [-4.86, -5.32, 15.34], [-4.86, -1.66, 15.87], [-6.81, -4.52, 17.65], [-6.81, -0.85, 18.18], [-4.86, -1.57, 19.23], [-4.86, -3.84, 19.35], [-4.86, -0.75, 21.37], [-4.86, -4.66, 21.48], [-6.81, -3.94, 22.53], [-6.81, -1.43, 23.06], [-4.86, -4.75, 24.84], [-4.86, -2.24, 25.38], [-6.81, -1.52, 26.43], [-6.81, -5.42, 26.54], [-6.81, -2.34, 28.56], [-6.81, -4.61, 28.67], [-4.86, -5.34, 29.67], [-4.86, -1.65, 30.25], [-6.86, -4.57, 32.01], [-6.83, -0.83, 32.68], [-4.86, -1.68, 33.25], [-4.86, -3.86, 33.65], [-0.97, -0.84, 6.83], [-8.75, -4.92, 7.52], [-2.92, -3.93, 8.0], [-2.92, -1.41, 8.53], [-8.76, -4.71, 10.51], [-0.97, -2.2, 10.98], [-2.92, -1.52, 12.04], [-2.92, -5.42, 12.16], [-2.92, -2.34, 14.17], [-2.92, -4.61, 14.29], [-8.76, -5.32, 15.34], [-0.97, -1.66, 15.87], [-2.92, -4.52, 17.65], [-2.92, -0.85, 18.18], [-0.97, -1.57, 19.23], [-8.76, -3.84, 19.35], [-0.97, -0.75, 21.37], [-8.76, -4.66, 21.48], [-2.92, -3.94, 22.53], [-2.92, -1.43, 23.06], [-8.76, -4.75, 24.84], [-0.97, -2.24, 25.38], [-2.92, -1.52, 26.43], [-2.92, -5.42, 26.54], [-2.92, -2.34, 28.56], [-2.92, -4.61, 28.67], [-8.76, -5.33, 29.68], [-0.97, -1.65, 30.22], [-2.87, -4.57, 32.01], [-2.9, -0.83, 32.68], [-0.97, -1.82, 33.25], [-8.76, -3.99, 33.73], [-4.86, -7.02, 6.83], [-4.86, -11.1, 7.52], [-6.81, -10.11, 8.0], [-6.81, -7.59, 8.53], [-4.87, -10.89, 10.51], [-4.86, -8.37, 10.98], [-6.81, -7.7, 12.04], [-6.81, -11.6, 12.16], [-6.81, -8.51, 14.17], [-6.81, -10.79, 14.29], [-4.86, -11.5, 15.34], [-4.86, -7.84, 15.87], [-6.81, -10.7, 17.65], [-6.81, -7.03, 18.18], [-4.86, -7.75, 19.23], [-4.86, -10.02, 19.35], [-4.86, -6.93, 21.37], [-4.86, -10.84, 21.48], [-6.81, -10.12, 22.53], [-6.81, -7.61, 23.06], [-4.86, -10.93, 24.84], [-4.86, -8.41, 25.38], [-6.81, -7.7, 26.43], [-6.81, -11.6, 26.54], [-6.81, -8.51, 28.56], [-6.81, -10.79, 28.67], [-4.86, -11.48, 29.77], [-4.86, -7.8, 30.35], [-6.77, -10.66, 32.14], [-6.72, -7.04, 32.62], [-4.86, -8.58, 35.3], [-4.86, -10.27, 33.95], [-8.76, -7.02, 6.83], [-8.75, -11.1, 7.52], [-10.7, -10.11, 8.0], [-2.92, -7.59, 8.53], [-8.76, -10.89, 10.51], [-8.76, -8.37, 10.98], [-2.92, -7.7, 12.04], [-10.7, -11.6, 12.16], [-2.92, -8.51, 14.17], [-10.7, -10.79, 14.29], [-8.76, -11.5, 15.34], [-8.76, -7.84, 15.87], [-10.7, -10.7, 17.65], [-2.92, -7.03, 18.18], [-8.76, -7.75, 19.23], [-8.76, -10.02, 19.35], [-8.76, -6.93, 21.37], [-8.76, -10.84, 21.48], [-10.7, -10.12, 22.53], [-2.92, -7.61, 23.06], [-8.76, -10.93, 24.84], [-8.76, -8.41, 25.38], [-2.92, -7.7, 26.43], [-10.7, -11.6, 26.54], [-2.92, -8.51, 28.56], [-10.7, -10.79, 28.67], [-8.76, -11.48, 29.79], [-8.76, -7.85, 30.16], [-10.74, -10.66, 32.14], [-3.01, -7.04, 32.62], [-8.76, -7.87, 33.02], [-8.75, -10.01, 33.82], [-2.92, -6.02, 53.66], [-2.92, -3.77, 53.57], [-6.81, -4.15, 53.57], [-8.75, -12.2, 52.07], [-4.86, -3.96, 52.07], [-4.85, -6.02, 50.7], [-4.87, -1.9, 50.7], [-2.91, -6.02, 49.24], [-6.81, -6.02, 49.24], [-2.91, -3.96, 47.88], [-6.81, -3.96, 47.88], [-8.75, -12.2, 46.42], [-4.86, -3.96, 46.42], [-4.86, -6.02, 45.07], [-4.86, -1.9, 45.07], [-6.81, -1.9, 43.61], [-2.91, -1.9, 43.61], [-2.91, -3.96, 42.25], [-6.81, -3.96, 42.25], [-8.75, -12.21, 40.8], [-4.86, -3.94, 40.79], [-4.86, -6.02, 39.45], [-4.86, -1.89, 39.44], [-6.83, -1.85, 37.99], [-2.9, -1.85, 37.99], [-2.66, -3.92, 36.65], [-7.07, -3.92, 36.65], [-4.86, -3.96, 36.07], [-6.81, -10.14, 53.66], [-6.81, -7.89, 53.57], [-2.91, -8.27, 53.57], [-8.75, -3.96, 52.07], [-8.75, -8.08, 52.07], [-8.75, -10.14, 50.7], [-8.76, -6.02, 50.7], [-6.81, -10.14, 49.24], [-10.7, -10.14, 49.24], [-6.81, -8.08, 47.88], [-2.91, -8.08, 47.88], [-8.75, -3.96, 46.42], [-8.75, -8.08, 46.42], [-8.75, -10.14, 45.07], [-8.75, -6.02, 45.07], [-2.91, -6.02, 43.61], [-6.81, -6.02, 43.61], [-6.81, -8.08, 42.25], [-2.91, -8.08, 42.25], [-8.75, -3.94, 40.79], [-8.75, -8.11, 40.81], [-8.75, -10.15, 39.44], [-8.75, -6.04, 39.49], [-2.89, -5.91, 38.03], [-6.83, -5.91, 38.03], [-6.7, -8.06, 36.65], [-3.02, -8.06, 36.65], [-8.75, -8.46, 35.67], [-6.81, -1.9, 53.66], [-10.7, -12.0, 53.57], [-2.91, -0.03, 53.57], [-4.86, -8.08, 52.07], [-4.86, -12.2, 52.07], [-0.96, -1.9, 50.7], [-4.87, -10.14, 50.7], [-6.81, -1.9, 49.24], [-2.91, -1.9, 49.24], [-10.7, -12.2, 47.88], [-6.81, -12.2, 47.88], [-4.86, -8.08, 46.42], [-4.86, -12.2, 46.42], [-0.97, -1.9, 45.07], [-4.86, -10.14, 45.07], [-6.81, -10.14, 43.61], [-10.7, -10.14, 43.61], [-10.7, -12.2, 42.25], [-6.81, -12.2, 42.25], [-4.86, -8.09, 40.79], [-4.86, -12.19, 40.81], [-0.97, -1.86, 39.46], [-4.86, -10.15, 39.42], [-6.81, -10.25, 37.97], [-10.69, -10.25, 37.97], [-10.47, -12.23, 36.51], [-7.04, -12.23, 36.51], [-4.86, -11.93, 35.82]], "largest_force_eV_per_A": 0.063}, "notes_on_the_results": {"warnings": ["ZnSe's bare levels, and so the dipole, are those of its partly filled plane, and may be far from a real surface's. So may the line-up, where the crystals hardly bond.", "The joined cell has rearranged, moving an atom of Cu in BiCuS₂ by 1.9 Å, and another search could end elsewhere.", "The crystals have begun to react or mix, and the values include that. These atoms have lost at least half of their shortest bonds to their own crystal, and are bonded to the other: 1 Cu of BiCuS₂ (from S to Se).", "Alone, the slab of ZnSe has rearranged, moving an atom of Zn by 1.2 Å, much as in the joined cell. Its bare levels are that slab's, and the work is measured against it.", "The comparison with measurements had no search of the whole zone, and took every spin–orbit shift from r²SCAN, so it doesn't test how the edges of BiCuS₂ are found here."], "why_null": "Values of other_endings that aren't known to be sound are left out."}, "run_times": ["structure search with the learned potential PET-MAD and D3 (212 atoms): 438 s on 16 vCPUs (AMD EPYC).", "r²SCAN+rVV10 potentials and edges of a bulk crystal in our DFT code, 2 runs (2 to 16 atoms): 5 to 9 s each on 16 vCPUs (AMD EPYC, Intel Xeon).", "HSE06 band edges of a bulk crystal in our DFT code (16 atoms): 8 s on 60 vCPUs (AMD EPYC).", "HSE06 band edges of a bulk crystal in our DFT code (2 atoms): 6 s on 16 vCPUs (AMD EPYC).", "r²SCAN+rVV10 relaxation of a slab in our DFT code, 5 runs (84 to 212 atoms): 60 to 919 s each on 16 vCPUs (AMD EPYC, Intel Xeon).", "r²SCAN+rVV10 single point of a slab in our DFT code, 2 runs (212 atoms): 239 to 243 s each on 60 vCPUs (AMD EPYC, Intel Xeon).", "r²SCAN+rVV10 single point of a slab in our DFT code, 3 runs (84 to 128 atoms): 77 to 112 s each on 16 vCPUs (AMD EPYC, Intel Xeon).", "HSE06 band edges of BiCuS₂, at listed points and over the zone, in our DFT code (16 atoms): 25 s on 16 vCPUs (AMD EPYC).", "HSE06 band edges of BiCuS₂ over the zone, without and with spin–orbit coupling, each started from r²SCAN, in our DFT code (16 atoms): 782 s on 16 vCPUs (Intel Xeon).", "HSE06 band edges of ZnSe, at listed points and over the zone, in our DFT code (2 atoms): 10 s on 16 vCPUs (Intel Xeon)."]}